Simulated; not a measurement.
{"series": "Adsorption of the compounds MF3 on fluorinated rutile TiO₂(110), with 5.2 terminal F and 5.2 bridging F per nm²", "what_changes": "the central atom M", "about": "These values are gathered from the members' own records, and the series may have further members that aren't given here. A pair of members is compared in the methods that have both. The methods disagree on it if two put it in opposite orders, each by more than any stated margin, and it's otherwise too close to tell if one is within that margin. Signs are counted likewise. A percentage is null where the mean size is within the margin. Agreement between methods doesn't show that they're right.", "quantities": [{"quantity": "adsorption energy, in eV", "methods_and_checks": ["Plane-wave PAW DFT, with one adsorbate in a periodic slab's cell. A learned potential proposed the poses, r²SCAN+rVV10 relaxed the best, and the other functionals took its lowest structure, which they relaxed again on metals and left as it was elsewhere, so another form may be lower in them. Each value is for the lowest structure found in which the adsorbate stays whole, counted from the clean slab and the free adsorbate, and is negative for binding. A member that reacted in every start, or in effect in its lowest structure, is missing. Reactions weren't searched for and no barrier was calculated, so a member with no remark on a lower product may be only metastable too. Members can also differ in their cell, as each one's coverage shows, and unlike surfaces in their slab's thickness and in how fully they're ended."], "members": [{"member": "BF3", "note": "0.9 per nm²; no bond to the surface; counted from a metastable form of the clean slab; its class is unchecked against measurements", "r²SCAN+rVV10": -0.34, "rev-vdW-DF2": -0.2, "RPBE-D3": -0.16, "HSE06-D3": -0.27, "ωB97M-V": -0.31}, {"member": "NF3", "note": "0.9 per nm²; no bond to the surface; counted from a metastable form of the clean slab; its class is unchecked against measurements", "r²SCAN+rVV10": -0.22, "rev-vdW-DF2": -0.14, "RPBE-D3": -0.11, "HSE06-D3": -0.14, "ωB97M-V": -0.19}, {"member": "ClF3", "note": "0.9 per nm²; no bond to the surface; counted from a metastable form of the clean slab; its class is unchecked against measurements", "r²SCAN+rVV10": -0.32, "rev-vdW-DF2": -0.23, "RPBE-D3": -0.18, "HSE06-D3": -0.28, "ωB97M-V": -0.29}], "agreement": {"margin": 0.05, "all methods": {"on_each_member's_sign": {"agree": 3, "disagree": 0}, "on_each_pair's_order": {"agree": 1, "disagree": 0, "too_close_to_tell": 2}}, "rev-vdW-DF2 against r²SCAN+rVV10": {"on_each_member's_sign": {"agree": 3, "disagree": 0}, "on_each_pair's_order": {"agree": 2, "disagree": 0, "too_close_to_tell": 1}, "mean_difference": 0.103, "mean_absolute_difference_as_percent_of_the_mean_size": 35.2, "mean_absolute_difference_in_changes_between_members_as_percent_of_their_mean_size": 50.0}, "RPBE-D3 against r²SCAN+rVV10": {"on_each_member's_sign": {"agree": 3, "disagree": 0}, "on_each_pair's_order": {"agree": 1, "disagree": 0, "too_close_to_tell": 2}, "mean_difference": 0.143, "mean_absolute_difference_as_percent_of_the_mean_size": 48.9, "mean_absolute_difference_in_changes_between_members_as_percent_of_their_mean_size": 58.3}, "HSE06-D3 against r²SCAN+rVV10": {"on_each_member's_sign": {"agree": 3, "disagree": 0}, "on_each_pair's_order": {"agree": 2, "disagree": 0, "too_close_to_tell": 1}, "mean_difference": 0.0633, "mean_absolute_difference_as_percent_of_the_mean_size": 21.6, "mean_absolute_difference_in_changes_between_members_as_percent_of_their_mean_size": 33.3}, "ωB97M-V against r²SCAN+rVV10": {"on_each_member's_sign": {"agree": 3, "disagree": 0}, "on_each_pair's_order": {"agree": 2, "disagree": 0, "too_close_to_tell": 1}, "mean_difference": 0.03, "mean_absolute_difference_as_percent_of_the_mean_size": 10.2, "mean_absolute_difference_in_changes_between_members_as_percent_of_their_mean_size": 0.0}}}]}